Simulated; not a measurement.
{"series": "Local modes of C_O–N_O(+1) across hosts", "what_changes": "the host", "about": "These values are gathered from the members' own records, and the series may have further members that aren't given here. A pair of members is compared in the methods that have both. The methods disagree on it if two put it in opposite orders, each by more than any stated margin, and it's otherwise too close to tell if one is within that margin. Signs are counted likewise. A percentage is null where the mean size is within the margin. Agreement between methods doesn't show that they're right.", "quantities": [{"quantity": "the harmonic wavenumber of the highest local vibrational mode of the defect's light atoms and their neighbours, in cm⁻¹", "methods_and_checks": ["Plane-wave PAW DFT in VASP, by finite displacements, in cells of 64 to 224 sites. Each method relaxes the defect itself, on one fixed lattice. A mode counts as local only outside the host's phonon bands, so a defect with none may still vibrate faster than one whose mode lies in a gap between them. Another method's value is for the mode that is highest in r²SCAN, though it may not be that method's own highest. It's r²SCAN's value times their ratio, which may be from a smaller cell or fewer k-points. A small v is a vacancy. For modes of heavier atoms, r²SCAN passed a check against 45 measured lines in semiconductors, with none in an oxide. It found no mode for one. Its harmonic values of the rest were 2.0% off on average and 9% at worst, and its changes between defects in one host were 8% off, with the right sign in 269 of the 270 that were over 3%. HSE06 was about 2% off, and PBEsol and RPBE 3 to 4% too low."], "members": [{"member": "Hf₀.₅Zr₀.₅O₂ in hafnia's polar orthorhombic form, with Hf and Zr in alternate (001) planes", "note": "In r²SCAN it lies 76% above the host's phonon bands. The light atom with the largest share is C (54%), which is nearest to N at 1.31 Å and Zr at 2.20 Å.", "r²SCAN": 1383.0, "HSE06": 1443.0, "PBEsol": 1372.0, "RPBE": 1350.0}, {"member": "monoclinic HfO₂", "note": "In r²SCAN it lies 79% above the host's phonon bands. The light atom with the largest share is C (57%), which is nearest to N at 1.29 Å and Hf at 2.31 Å.", "r²SCAN": 1465.0, "HSE06": 1513.0, "PBEsol": 1460.0, "RPBE": 1442.0}, {"member": "monoclinic ZrO₂", "note": "In r²SCAN it lies 87% above the host's phonon bands. The light atom with the largest share is C (56%), which is nearest to N at 1.28 Å and Zr at 2.34 Å.", "r²SCAN": 1506.0, "HSE06": 1550.0, "PBEsol": 1498.0, "RPBE": 1478.0}, {"member": "polar orthorhombic HfO₂", "note": "In r²SCAN it lies 71% above the host's phonon bands. The light atom with the largest share is C (54%), which is nearest to N at 1.33 Å and Hf at 2.18 Å.", "r²SCAN": 1344.0, "HSE06": 1402.0, "PBEsol": 1332.0, "RPBE": 1309.0}, {"member": "α-Al₂O₃", "note": "In r²SCAN it lies 39% above the host's phonon bands. The light atom with the largest share is C (57%), which is nearest to N at 1.38 Å and Al at 2.01 Å. Its spin is undecided.", "r²SCAN": 1220.0, "HSE06": 1280.0, "PBEsol": 1226.0, "RPBE": 1205.0}, {"member": "α-quartz SiO₂", "note": "In r²SCAN it lies 13% above the host's phonon bands. The light atom with the largest share is C (54%), which is nearest to N at 1.33 Å and Si at 1.94 Å.", "r²SCAN": 1390.0, "HSE06": 1458.0, "PBEsol": 1395.0, "RPBE": 1372.0}, {"member": "β-Ga₂O₃", "note": "In r²SCAN it lies 81% above the host's phonon bands. The light atom with the largest share is C (55%), which is nearest to N at 1.30 Å and Ga at 1.96 Å.", "r²SCAN": 1467.0, "HSE06": 1521.0, "PBEsol": 1464.0, "RPBE": 1452.0}], "agreement": {"margin": 10.0, "all methods": {"on_each_member's_sign": {"agree": 7, "disagree": 0}, "on_each_pair's_order": {"agree": 19, "disagree": 0, "too_close_to_tell": 2}}, "HSE06 against r²SCAN": {"on_each_member's_sign": {"agree": 7, "disagree": 0}, "on_each_pair's_order": {"agree": 19, "disagree": 0, "too_close_to_tell": 2}, "mean_difference": 56.0, "mean_absolute_difference_as_percent_of_the_mean_size": 4.0, "mean_absolute_difference_in_changes_between_members_as_percent_of_their_mean_size": 8.6}, "PBEsol against r²SCAN": {"on_each_member's_sign": {"agree": 7, "disagree": 0}, "on_each_pair's_order": {"agree": 19, "disagree": 0, "too_close_to_tell": 2}, "mean_difference": -4.0, "mean_absolute_difference_as_percent_of_the_mean_size": 0.5, "mean_absolute_difference_in_changes_between_members_as_percent_of_their_mean_size": 7.7}, "RPBE against r²SCAN": {"on_each_member's_sign": {"agree": 7, "disagree": 0}, "on_each_pair's_order": {"agree": 19, "disagree": 0, "too_close_to_tell": 2}, "mean_difference": -23.9, "mean_absolute_difference_as_percent_of_the_mean_size": 1.7, "mean_absolute_difference_in_changes_between_members_as_percent_of_their_mean_size": 8.9}}}]}